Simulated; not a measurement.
{"series": "Co clusters on Rh(111)", "what_changes": "the number of atoms", "about": "These values are gathered from the members' own records, and the series may have further members that aren't given here. A pair of members is compared in the methods that have both. The methods disagree on it if two put it in opposite orders, each by more than any stated margin, and it's otherwise too close to tell if one is within that margin. Signs are counted likewise. A percentage is null where the mean size is within the margin. Agreement between methods doesn't show that they're right.", "quantities": [{"quantity": "binding of the last atom, against a lone adatom, in eV", "methods_and_checks": ["Slab DFT in our DFT code, on the lowest flat and heaped clusters that a search with learned potentials and DFT found. Each semilocal method relaxed those, and any hybrid's or VASP's values are single points. A positive binding is a gain. One that breaks or much stretches a bond of the slab counts as reacted, and is used only where no other was found, or where most clusters react. A cluster is heaped if an atom sits on top of others, or stands over 1.2 Å above one and clearly further from the slab, so an upright one counts. Any other is called flat, and can be tilted, puckered or even three-dimensional. Either may be a saddle. This method missed our own marks against measurements. In r²SCAN+rVV10, dimers' binding on metals had a median error of 47% (0.09 eV; always guessing the measured median gives 34%), too strong in 6 of 14, with the right sign in 10 of 11 changes over 0.1 eV. Lone atoms' binding, nearly all on metals, had a median error of 26% (0.53 eV; always guessing the measured median gives 15%), too strong in 21 of 26, with the right sign in 48 of 62 changes over 0.1 eV. Whether the flat cluster of six is the lower gave the observed wetting in 50 of 59 pairs, and wrongly said 'wets' in 9 and 'does not wet' in 0, while guessing that metals alone are wetted gets 50. No nitride, silica or passivated face was among these. The search can miss a form's lowest cluster, and the slab, its mesh or a sheet's cell can be too small. A search of twice the effort from another seed, on 25 random pairs whose surface mostly stays intact, ended over 0.1 eV lower for 8 of 129 structures and as much higher for 1 (by at most 1.2 eV, or 11% of that one's binding against free atoms). It found 6 forms that the first hadn't, and missed 3. With a denser mesh (and a metal one layer thicker) or a wider sheet, the binding per atom of 12 clusters of four against free atoms moved by at most 0.09 eV (2%). Heaped less flat moved by at most 0.11 eV (10% of its mean size), but for one case whose new search missed the lowest heap, by 2.0 eV."], "members": [{"member": "2 atoms", "note": "Its own record lists doubts.", "PBEsol": 0.42, "r²SCAN+rVV10": 0.27, "RPBE": 0.34}, {"member": "3 atoms", "note": "Its own record lists doubts.", "PBEsol": 1.01, "r²SCAN+rVV10": 0.75, "RPBE": 0.88}, {"member": "4 atoms", "note": "Its own record lists doubts.", "PBEsol": 0.66, "r²SCAN+rVV10": 0.56, "RPBE": 0.52}, {"member": "5 atoms", "note": "Its own record lists doubts.", "PBEsol": 0.99, "r²SCAN+rVV10": 0.76, "RPBE": 0.85}, {"member": "6 atoms", "note": "Its own record lists doubts.", "PBEsol": 0.97, "r²SCAN+rVV10": 0.82, "RPBE": 0.84}], "agreement": {"margin": 0.05, "r²SCAN+rVV10 against PBEsol": {"on_each_member's_sign": {"agree": 5, "disagree": 0}, "on_each_pair's_order": {"agree": 7, "disagree": 0, "too_close_to_tell": 3}, "mean_difference": -0.178, "mean_absolute_difference_as_percent_of_the_mean_size": 22.0, "mean_absolute_difference_in_changes_between_members_as_percent_of_their_mean_size": 26.5}, "RPBE against PBEsol": {"on_each_member's_sign": {"agree": 5, "disagree": 0}, "on_each_pair's_order": {"agree": 7, "disagree": 0, "too_close_to_tell": 3}, "mean_difference": -0.124, "mean_absolute_difference_as_percent_of_the_mean_size": 15.3, "mean_absolute_difference_in_changes_between_members_as_percent_of_their_mean_size": 8.6}}}, {"quantity": "energy per atom over the bulk metal, in eV", "methods_and_checks": ["Slab DFT in our DFT code, on the lowest flat and heaped clusters that a search with learned potentials and DFT found. Each semilocal method relaxed those, and any hybrid's or VASP's values are single points. A positive binding is a gain. One that breaks or much stretches a bond of the slab counts as reacted, and is used only where no other was found, or where most clusters react. A cluster is heaped if an atom sits on top of others, or stands over 1.2 Å above one and clearly further from the slab, so an upright one counts. Any other is called flat, and can be tilted, puckered or even three-dimensional. Either may be a saddle. This method missed our own marks against measurements. In r²SCAN+rVV10, dimers' binding on metals had a median error of 47% (0.09 eV; always guessing the measured median gives 34%), too strong in 6 of 14, with the right sign in 10 of 11 changes over 0.1 eV. Lone atoms' binding, nearly all on metals, had a median error of 26% (0.53 eV; always guessing the measured median gives 15%), too strong in 21 of 26, with the right sign in 48 of 62 changes over 0.1 eV. Whether the flat cluster of six is the lower gave the observed wetting in 50 of 59 pairs, and wrongly said 'wets' in 9 and 'does not wet' in 0, while guessing that metals alone are wetted gets 50. No nitride, silica or passivated face was among these. The search can miss a form's lowest cluster, and the slab, its mesh or a sheet's cell can be too small. A search of twice the effort from another seed, on 25 random pairs whose surface mostly stays intact, ended over 0.1 eV lower for 8 of 129 structures and as much higher for 1 (by at most 1.2 eV, or 11% of that one's binding against free atoms). It found 6 forms that the first hadn't, and missed 3. With a denser mesh (and a metal one layer thicker) or a wider sheet, the binding per atom of 12 clusters of four against free atoms moved by at most 0.09 eV (2%). Heaped less flat moved by at most 0.11 eV (10% of its mean size), but for one case whose new search missed the lowest heap, by 2.0 eV."], "members": [{"member": "2 atoms", "note": "Its own record lists doubts.", "PBEsol": 1.21, "r²SCAN+rVV10": 0.94, "RPBE": 0.99}, {"member": "3 atoms", "note": "Its own record lists doubts.", "PBEsol": 0.94, "r²SCAN+rVV10": 0.74, "RPBE": 0.75}, {"member": "4 atoms", "note": "Its own record lists doubts.", "PBEsol": 0.89, "r²SCAN+rVV10": 0.68, "RPBE": 0.72}, {"member": "5 atoms", "note": "Its own record lists doubts.", "PBEsol": 0.8, "r²SCAN+rVV10": 0.61, "RPBE": 0.64}, {"member": "6 atoms", "note": "Its own record lists doubts.", "PBEsol": 0.74, "r²SCAN+rVV10": 0.55, "RPBE": 0.59}], "agreement": {"margin": 0.04, "r²SCAN+rVV10 against PBEsol": {"on_each_member's_sign": {"agree": 5, "disagree": 0}, "on_each_pair's_order": {"agree": 10, "disagree": 0}, "mean_difference": -0.212, "mean_absolute_difference_as_percent_of_the_mean_size": 23.1, "mean_absolute_difference_in_changes_between_members_as_percent_of_their_mean_size": 16.7}, "RPBE against PBEsol": {"on_each_member's_sign": {"agree": 5, "disagree": 0}, "on_each_pair's_order": {"agree": 9, "disagree": 0, "too_close_to_tell": 1}, "mean_difference": -0.178, "mean_absolute_difference_as_percent_of_the_mean_size": 19.4, "mean_absolute_difference_in_changes_between_members_as_percent_of_their_mean_size": 15.7}}}, {"quantity": "heaped less flat, for the whole cluster (positive if flat is lower), in eV", "methods_and_checks": ["Slab DFT in our DFT code, on the lowest flat and heaped clusters that a search with learned potentials and DFT found. Each semilocal method relaxed those, and any hybrid's or VASP's values are single points. A positive binding is a gain. One that breaks or much stretches a bond of the slab counts as reacted, and is used only where no other was found, or where most clusters react. A cluster is heaped if an atom sits on top of others, or stands over 1.2 Å above one and clearly further from the slab, so an upright one counts. Any other is called flat, and can be tilted, puckered or even three-dimensional. Either may be a saddle. This method missed our own marks against measurements. In r²SCAN+rVV10, dimers' binding on metals had a median error of 47% (0.09 eV; always guessing the measured median gives 34%), too strong in 6 of 14, with the right sign in 10 of 11 changes over 0.1 eV. Lone atoms' binding, nearly all on metals, had a median error of 26% (0.53 eV; always guessing the measured median gives 15%), too strong in 21 of 26, with the right sign in 48 of 62 changes over 0.1 eV. Whether the flat cluster of six is the lower gave the observed wetting in 50 of 59 pairs, and wrongly said 'wets' in 9 and 'does not wet' in 0, while guessing that metals alone are wetted gets 50. No nitride, silica or passivated face was among these. The search can miss a form's lowest cluster, and the slab, its mesh or a sheet's cell can be too small. A search of twice the effort from another seed, on 25 random pairs whose surface mostly stays intact, ended over 0.1 eV lower for 8 of 129 structures and as much higher for 1 (by at most 1.2 eV, or 11% of that one's binding against free atoms). It found 6 forms that the first hadn't, and missed 3. With a denser mesh (and a metal one layer thicker) or a wider sheet, the binding per atom of 12 clusters of four against free atoms moved by at most 0.09 eV (2%). Heaped less flat moved by at most 0.11 eV (10% of its mean size), but for one case whose new search missed the lowest heap, by 2.0 eV."], "members": [{"member": "4 atoms", "note": "Its own record lists doubts.", "PBEsol": 1.0, "r²SCAN+rVV10": 1.07, "RPBE": 0.71}, {"member": "5 atoms", "note": "Its own record lists doubts.", "PBEsol": 0.85, "r²SCAN+rVV10": 1.01, "RPBE": 0.64}, {"member": "6 atoms", "note": "Its own record lists doubts.", "PBEsol": 0.91, "r²SCAN+rVV10": 0.84, "RPBE": 0.72}], "agreement": {"margin": 0.05, "r²SCAN+rVV10 against PBEsol": {"on_each_member's_sign": {"agree": 3, "disagree": 0}, "on_each_pair's_order": {"agree": 2, "disagree": 1}, "mean_difference": 0.0533, "mean_absolute_difference_as_percent_of_the_mean_size": 10.9, "mean_absolute_difference_in_changes_between_members_as_percent_of_their_mean_size": 153.3}, "RPBE against PBEsol": {"on_each_member's_sign": {"agree": 3, "disagree": 0}, "on_each_pair's_order": {"agree": 2, "disagree": 0, "too_close_to_tell": 1}, "mean_difference": -0.23, "mean_absolute_difference_as_percent_of_the_mean_size": 25.0, "mean_absolute_difference_in_changes_between_members_as_percent_of_their_mean_size": 66.7}}}]}